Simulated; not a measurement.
{"property": "nucleation of a metal on a surface: a small cluster, flat against heaped", "metal": "Cu", "atoms": 4, "substrate": "bare α-MoO₃(010)", "series": ["Cu clusters on bare α-MoO₃(010), by the number of atoms", "Clusters of 4 atoms on bare α-MoO₃(010), by the metal", "Clusters of 4 Cu atoms, by the substrate"], "slab": "The slab was cut from the bulk crystal, with one double layer of octahedra, of which the lower Mo and two in three of their O are held. Its cell has 72 atoms. The face's indices are those of the setting Pbnm. The slab is one sheet. A metal can give electrons to this oxide's low empty band. Its energies would then depend more on the cell, the k-mesh and any self-trapping, which weren't tested here.", "method": "Plane-wave PAW DFT, with a dipole correction, a 2×2 k-mesh shifted off Γ and 0.03 eV of Gaussian smearing, from which the energies are extrapolated to none. r²SCAN+rVV10 (cutoff 570 eV) chose the structures. PBEsol (510 eV) and rev-vdW-DF2 (510 eV) relaxed those again wherever they give a value, with no wider search. All are on r²SCAN+rVV10's lattice. HSE06+D3(BJ) (510 eV) gives single points on r²SCAN+rVV10's structures. In the DFT code each final energy had a search for lower electronic states with collinear spins, which doesn't try every magnetic order. There is no spin–orbit, zero-point or thermal term, and no vibrations were calculated. The free atom is in each method's lowest state, which needn't be the real atom's.", "search": "The learned potentials PET-MAD-S v1.6.0 and PET-OMat-S v1.0.0 (with D3) and a third one relaxed 490 random, grown and altered starts, and any that split or came within 4.3 Å of its periodic image was dropped. r²SCAN+rVV10 at 450 eV on a 1×1 k-mesh shifted off Γ began to relax 21 of their low structures, and went on with 8, of which 4 had the full settings. A potential also chose some of the relaxations' steps, but every structure here ends on DFT's own forces (at most 0.06 eV/Å, or 0.08 in the other relaxed methods).", "definitions": "A cluster is heaped if an atom sits on top of others, or stands over 1.2 Å above one and clearly further from the slab, so an upright one counts. Any other is called flat, and can be tilted, puckered or even three-dimensional. Either may be a saddle. One under which a bond of the slab has parted counts apart, as reacted. Reactions, alloying and defects weren't searched for. But for their difference, the energies are of the lower of flat and heaped, and a positive binding is a gain.", "known_errors": "This method missed our own marks against measurements. In r²SCAN+rVV10, dimers' binding on metals had a median error of 47% (0.09 eV; always guessing the measured median gives 34%), too strong in 6 of 14, with the right sign in 10 of 11 changes over 0.1 eV. Lone atoms' binding, nearly all on metals, had a median error of 26% (0.53 eV; always guessing the measured median gives 15%), too strong in 21 of 26, with the right sign in 48 of 62 changes over 0.1 eV. Whether the flat cluster of six is the lower gave the observed wetting in 50 of 59 pairs, and wrongly said 'wets' in 9 and 'does not wet' in 0, while guessing that metals alone are wetted gets 50. No nitride, silica or passivated face was among these. A search of twice the effort from another seed, on 25 random pairs of this sort, ended over 0.1 eV lower for 8 of 129 structures and as much higher for 1 (by at most 1.2 eV, or 11% of that one's binding against free atoms). It found 6 forms that the first hadn't, and missed 3. With a denser mesh (and a metal one layer thicker) or a wider sheet, the binding per atom of 12 clusters of four against free atoms moved by at most 0.09 eV (2%). Heaped less flat moved by at most 0.11 eV (10% of its mean size), but for one case whose new search missed the lowest heap, by 2.0 eV.", "doubts": ["Some of these results are doubtful; see the notes after them."], "energies_eV": {"heaped less flat, for the whole cluster (positive if flat is lower)": {"r²SCAN+rVV10": -0.49, "PBEsol": -0.87, "rev-vdW-DF2": -0.94, "HSE06+D3(BJ)": -0.18}, "binding per atom, against lone adatoms": {"r²SCAN+rVV10": 0.12, "PBEsol": 0.13, "rev-vdW-DF2": 0.07, "HSE06+D3(BJ)": 0.24}, "binding of the last atom, against a lone adatom": {"r²SCAN+rVV10": 0.37, "PBEsol": 0.62, "rev-vdW-DF2": 0.6}, "energy per atom over the bulk metal": {"r²SCAN+rVV10": 0.99, "PBEsol": 0.95, "rev-vdW-DF2": 0.81}, "binding per atom, against free atoms": {"r²SCAN+rVV10": 3.15, "PBEsol": 3.13, "rev-vdW-DF2": 2.78, "HSE06+D3(BJ)": 2.53}, "binding against two clusters, of 2 and 2 atoms": {"r²SCAN+rVV10": -0.02, "PBEsol": -0.05, "rev-vdW-DF2": 0.0, "HSE06+D3(BJ)": 0.68}}, "agreement_on_the_sign": {"heaped less flat, for the whole cluster (positive if flat is lower)": "all 4 methods agree", "binding per atom, against lone adatoms": "all 4 methods agree"}, "structures_in_r²SCAN+rVV10": {"surface_cell_ang": [[11.04, 0.0], [0.0, 11.71]], "flat": {"shape": "planar", "raised_atoms": 0, "distances_between_neighbours_ang": [2.58, 2.6, 2.66], "each_atom's_nearest_in_the_slab_ang": ["O 1.87, O 1.87", "O 1.82, O 1.83", "O 1.83, O 1.85", "O 1.83, O 1.88"], "heights_over_the_clean_slab's_highest_atom_but_H_ang": [0.58, 0.4, 0.45, 0.51], "largest_move_of_a_slab_atom_but_H_ang": 0.47, "bader_charge_e": 2.84, "atoms'_Hirshfeld_moments_muB": [0.0, 0.0, 0.0, 0.0], "moment_of_the_cell_muB": -2.0, "highest_filled_and_lowest_empty_level_on_the_mesh_from_the_vacuum_eV": [-5.58, -5.25], "binding_within_the_cluster_lifted_off_and_frozen_eV": 4.77, "binding_of_that_frozen_cluster_to_the_slab_eV": 7.34, "distance_to_its_periodic_image_ang": 6.4, "atoms_from_its_middle_ang": ["Cu -0.94 -0.91 0.10", "Cu 0.88 -2.75 -0.09", "Cu 0.94 0.86 -0.04", "Cu -0.88 2.80 0.03"], "nearest_slab_atoms_ang": ["O 2.67 -2.97 -0.39", "O 2.73 0.88 -0.39", "O -0.94 -2.74 -0.27", "O -0.88 4.57 -0.42", "O -0.90 0.93 -0.20", "O -0.87 2.73 -2.33", "O -0.89 -0.99 -2.32", "O 0.95 -3.02 -2.80", "Mo -0.90 -2.91 -2.17", "O 1.05 0.83 -2.81", "Mo 2.78 -2.83 -2.15", "Mo 2.79 1.09 -2.14", "Mo -0.90 0.94 -2.37", "Mo -0.90 4.96 -2.14", "O 2.79 -1.07 -2.30"]}, "heaped": {"shape": "three-dimensional", "raised_atoms": 1, "distances_between_neighbours_ang": [2.32, 2.33, 2.34, 2.36, 2.38, 2.38], "each_atom's_nearest_in_the_slab_ang": ["O 1.81", "O 1.81", "O 1.92, O 1.92", "O 3.80"], "heights_over_the_clean_slab's_highest_atom_but_H_ang": [1.22, 1.23, 0.95, 3.0], "largest_move_of_a_slab_atom_but_H_ang": 0.45, "bader_charge_e": 1.69, "atoms'_Hirshfeld_moments_muB": [0.0, 0.0, 0.0, 0.0], "moment_of_the_cell_muB": 0.0, "highest_filled_and_lowest_empty_level_on_the_mesh_from_the_vacuum_eV": [-4.6, -4.3], "binding_within_the_cluster_lifted_off_and_frozen_eV": 6.06, "binding_of_that_frozen_cluster_to_the_slab_eV": 6.54, "distance_to_its_periodic_image_ang": 8.7, "atoms_from_its_middle_ang": ["Cu 1.18 0.74 -0.38", "Cu -1.18 0.74 -0.37", "Cu 0.00 -1.30 -0.65", "Cu 0.00 -0.18 1.40"], "nearest_slab_atoms_ang": ["O 1.88 1.89 -1.59", "O -1.88 1.89 -1.59", "O 1.55 -1.92 -1.60", "O -1.55 -1.92 -1.60", "O 1.82 -0.02 -3.48", "O -1.83 -0.02 -3.47", "Mo 1.82 -1.79 -3.32", "Mo -1.83 -1.80 -3.32", "O 0.00 -2.00 -3.90", "Mo 1.85 2.12 -3.33", "Mo -1.86 2.12 -3.33"]}}, "states_in_HSE06+D3(BJ)": {"flat": {"moment_of_the_cell_muB": -2.0, "highest_filled_and_lowest_empty_level_on_the_mesh_from_the_vacuum_eV": [-5.7, -5.08]}, "heaped": {"moment_of_the_cell_muB": 0.0, "highest_filled_and_lowest_empty_level_on_the_mesh_from_the_vacuum_eV": [-4.64, -4.07]}, "clean slab": {"band_edges_from_the_vacuum_on_a_2x2_mesh_through_Gamma_eV": [-9.62, -6.35]}, "D3's_part_of_heaped_less_flat_which_can_jump_with_coordination_eV": 0.35}, "lone_adatom": {"binding_against_the_free_atom_eV": {"r²SCAN+rVV10": 3.03, "PBEsol": 3.0, "rev-vdW-DF2": 2.71, "HSE06+D3(BJ)": 2.29}, "in_r²SCAN+rVV10": {"each_atom's_nearest_in_the_slab_ang": ["O 1.82, O 1.84"], "heights_over_the_clean_slab's_highest_atom_but_H_ang": [0.73], "largest_move_of_a_slab_atom_but_H_ang": 0.28, "bader_charge_e": 0.87, "atoms'_Hirshfeld_moments_muB": [0.0], "moment_of_the_cell_muB": 1.0, "highest_filled_and_lowest_empty_level_on_the_mesh_from_the_vacuum_eV": [-6.0, -5.76]}}, "free_atom's_unpaired_electrons": {"r²SCAN+rVV10": 1.0, "PBEsol": 1.0, "rev-vdW-DF2": 1.0, "HSE06+D3(BJ)": 1.0}, "bulk_metal_cohesive_energy_eV": {"r²SCAN+rVV10": 4.14, "PBEsol": 4.08, "rev-vdW-DF2": 3.6}, "clean_slab_in_r²SCAN+rVV10": {"band_edges_from_the_vacuum_on_a_2x2_mesh_through_Gamma_eV": [-8.91, -6.58]}, "other_runs": "Those of the lone adatom, the clean slab and the other references are in this pair's record of two atoms, and each smaller cluster's in its own.", "notes_on_the_results": {"doubts": ["Under the flat cluster of 3, a slab atom over 4.5 Å away moved by 0.4 Å, so its energy may include a change of the surface itself.", "Under the flat cluster, a slab atom over 4.5 Å away moved by 0.5 Å, so its energy may include a change of the surface itself.", "Under the heaped cluster, a slab atom over 4.5 Å away moved by 0.4 Å, so its energy may include a change of the surface itself.", "The program questioned the state or energy of the lone adatom in r²SCAN+rVV10 (unconfirmed_state), the lone adatom in HSE06+D3(BJ) (dispersion_reference_change, gap_may_close, unconfirmed_state), the heaped cluster of 3 in PBEsol (unconfirmed_state), the flat cluster in HSE06+D3(BJ) (dispersion_reference_change, gap_may_close), the heaped cluster in HSE06+D3(BJ) (dispersion_reference_change, gap_may_close) and the clean slab in HSE06+D3(BJ) (dispersion_reference_change)."]}, "run_times": ["relaxations with a learned potential, and not DFT, 5 runs (76 atoms): 2 to 18 s each on one shared H100.", "search for a cluster's structures on the learned potential PET-MAD-S v1.6.0 (76 atoms): 1,020 s on 8 vCPUs (AMD EPYC).", "search for a cluster's structures on the learned potential PET-OMat-S v1.0.0 (76 atoms): 614 s on 8 vCPUs (AMD EPYC).", "r²SCAN+rVV10 points of a first look at a cluster, in the DFT code, 9 runs (76 atoms): 141 to 438 s each on 8 vCPUs (AMD EPYC, AMD EPYC 9755, Intel Xeon).", "r²SCAN+rVV10 points of a first look at a cluster (first steps chosen on PET-OMat-S v1.0.0, corrected to them), in the DFT code, 6 runs (76 atoms): 121 to 362 s each on 8 vCPUs (AMD EPYC, AMD EPYC 9755, Intel Xeon).", "r²SCAN+rVV10 points of a first look at a cluster (first steps chosen on PET-MAD-S v1.6.0, corrected to them), in the DFT code, 6 runs (76 atoms): 209 to 289 s each on 8 vCPUs (AMD EPYC 9755, Intel Xeon).", "r²SCAN+rVV10 points that relax a cluster (first steps chosen on PET-OMat-S v1.0.0, corrected to them), in the DFT code, 4 runs (76 atoms): 152 to 1,253 s each on 8 vCPUs (AMD EPYC, Intel Xeon).", "r²SCAN+rVV10 points that relax a cluster (first steps chosen on PET-MAD-S v1.6.0, corrected to them), in the DFT code, 3 runs (76 atoms): 210 to 550 s each on 8 vCPUs (AMD EPYC, Intel Xeon).", "r²SCAN+rVV10 points that relax a cluster, in the DFT code (76 atoms): 323 s on 8 vCPUs (Intel Xeon).", "r²SCAN+rVV10 points that relax a cluster, with the search for lower states (first steps chosen on PET-OMat-S v1.0.0, corrected to them), in the DFT code, 2 runs (76 atoms): 1,471 to 2,044 s each on 16 vCPUs (Intel Xeon).", "r²SCAN+rVV10 points that relax a cluster, with the search for lower states, in the DFT code (76 atoms): 530 s on 16 vCPUs (Intel Xeon 6975P-C).", "r²SCAN+rVV10 points that relax a cluster, with the search for lower states (first steps chosen on PET-MAD-S v1.6.0, corrected to them), in the DFT code (76 atoms): 750 s on 16 vCPUs (Intel Xeon).", "PBEsol points that relax a cluster, with the search for lower states (first steps chosen on PET-OMat-S v1.0.0, corrected to them), in the DFT code (76 atoms): 633 s on 16 vCPUs (Intel Xeon).", "rev-vdW-DF2 points that relax a cluster, with the search for lower states (first steps chosen on PET-OMat-S v1.0.0, corrected to them), in the DFT code (76 atoms): 353 s on 16 vCPUs (AMD EPYC).", "HSE06+D3(BJ) single point of a cluster on its slab, with the search for lower states, in the DFT code, 2 runs (76 atoms): 2,329 to 2,556 s each on 32 vCPUs (AMD EPYC 9755).", "r²SCAN+rVV10 single points of a cluster lifted off its slab, with the search for lower states, in the DFT code, 2 runs (4 atoms): 106 to 441 s each on 8 vCPUs (AMD EPYC 9755, Intel Xeon).", "PBEsol points that relax a cluster, with the search for lower states, in the DFT code (76 atoms): 192 s on 16 vCPUs (Intel Xeon).", "rev-vdW-DF2 points that relax a cluster, with the search for lower states, in the DFT code (76 atoms): 334 s on 16 vCPUs (Intel Xeon)."]}